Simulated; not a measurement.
{"property": "migration barrier, by several methods", "host": "SrS", "host_structure": "rock-salt", "defect": "vacancy of S", "charge": 2, "unpaired_electrons": 0, "definition": "One hop of an atom of S into the fully charged vacancy, over the shortest distance between two sites of that element (in r²SCAN's perfect crystal, 4.27 Å), counted from the lower of its two ends. It had one elastic band, and no other path or form was sought, so it needn't be the barrier to long-range diffusion. That charge needn't be the stable one.", "in_every_method": "The structures are r²SCAN's, in fixed supercells on the host's r²SCAN lattice, and the other methods' values are at those. A method shares the doubts of those that it builds on. There is no zero-point, thermal or spin–orbit term, and the two functionals have no added dispersion term. The supercells have no spin polarisation. A charged cell has a uniform background, and no correction, which would nearly cancel in a barrier.", "check_against_measurements": "The measured barriers were in cubic halides, LiH, MgO and SrTiO₃, and all but one were under 1 eV, so they say little of other oxides, nitrides or higher charges, whose errors may be several times as large.", "methods": [{"method": "r²SCAN", "program": "dft", "how": "Plane-wave PAW DFT at 520 eV, in 216 sites. The structures were relaxed with Γ alone, and the value is from single points with one mean-value k-point.", "known_error": "It missed 18 measured barriers of vacancies in simple salts and oxides by 0.10 eV on average (at worst 0.34 too low).", "barrier_eV": 1.83, "energies_of_the_band's_images_as_relaxed_eV": [0.0, 0.35, 1.34, 1.82, 1.34, 0.35, 0.0]}, {"method": "HSE06", "program": "dft", "how": "r²SCAN's value, plus the change from r²SCAN to HSE06 in self-consistent single points, in 64 sites at 520 eV with one mean-value k-point.", "known_error": "It missed 18 measured barriers of vacancies in simple salts and oxides by 0.12 eV on average (at worst 0.38 too low).", "barrier_eV": 1.76}, {"method": "RPA+ on r²SCAN's orbitals", "program": "dft", "how": "r²SCAN's value, plus the change from r²SCAN to exact exchange with random-phase correlation and a local short-range correction, evaluated once on r²SCAN's orbitals. That is for the whole cell of 64 sites at 500 eV, without the cores' correlation, at the one k-point (½, ½, 0).", "known_error": "It missed 18 measured barriers of vacancies in simple salts and oxides by 0.09 eV on average (at worst 0.33 too low). Another k-point moved its change by up to 0.24 eV in a test with a small gap, and by 0.03 or less in four others.", "barrier_eV": 1.89, "each_run_with_its_scf": ["14.9 minutes on 32 vCPUs, with 17 GiB", "17.6 minutes on 32 vCPUs, with 17 GiB"]}, {"method": "RPA+ on HSE06's orbitals", "program": "dft", "how": "HSE06's value, plus the change from HSE06 to exact exchange with random-phase correlation and a local short-range correction, evaluated once on HSE06's orbitals. That is for the whole cell of 64 sites at 500 eV, without the cores' correlation, at the one k-point (½, ½, 0).", "known_error": "It missed 18 measured barriers of vacancies in simple salts and oxides by 0.09 eV on average (at worst 0.34 too low). Other k-points moved its change by up to 0.05 eV in five hops in Si and Ge.", "barrier_eV": 1.89, "each_run_with_its_scf": ["16.2 minutes on 32 vCPUs, with 21 GiB", "19.1 minutes on 32 vCPUs, with 21 GiB"]}, {"method": "CCSD(T) embedded in RPA+", "program": "dft", "how": "The value in RPA+ on HSE06's orbitals, plus the change when coupled cluster with singles, doubles and perturbative triples replaces it for 64 electrons on and around 1 S and 7 Sr, in the same cell and at the same k-point. It keeps about 8 to 11 virtual natural orbitals for each occupied one, with an MP2 correction for more. The rest of the crystal stays in RPA+.", "known_error": "It missed 18 measured barriers of vacancies in simple salts and oxides by 0.09 eV on average (at worst 0.34 too low). A larger region or more virtual orbitals moved it by up to 0.03 eV in five simple closed-shell hops.", "barrier_eV": 1.89, "each_run_with_its_scf_and_rpa": ["52.4 minutes on 32 vCPUs, with 39 GiB", "54.0 minutes on 32 vCPUs, with 38 GiB"]}], "warnings_in_those_runs": {"correlation_precision": "With these settings, the correlated method runs partly below double precision."}, "structures": {"about": "r²SCAN's places in the smaller cell, in Å, of the atoms near the change, at the minimum and then at the saddle, where like atoms are paired by nearness. A star marks CCSD(T)'s region.", "unit_cell_ang": [[6.042, 0.0, 0.0], [0.0, 6.042, 0.0], [0.0, 0.0, 6.042]], "supercell_ang": [[12.083, 0.0, 0.0], [0.0, 12.083, 0.0], [0.0, 0.0, 12.083]], "atoms": ["S* 0.00 0.00 0.00 → -1.46 0.09 1.46", "Sr* -2.97 0.00 -0.26 → -3.34 0.00 -0.42", "Sr* 0.26 0.00 2.97 → 0.42 0.00 3.34", "Sr* 0.06 3.03 -0.06 → -0.08 3.04 0.08", "Sr* 0.06 -3.03 -0.06 → -0.07 -3.07 0.07", "Sr* 0.08 0.00 -3.07 → 0.03 0.00 -3.15", "Sr* 3.07 0.00 -0.08 → 3.15 0.00 -0.03", "Sr* -2.97 3.23 2.97 → -2.83 3.04 2.83"]}, "run_times": ["r²SCAN relaxation of the crystal, in the DFT code (8 atoms): 12 s on 16 vCPUs (AMD EPYC).", "r²SCAN relaxation, in the DFT code, 4 runs (63 to 215 atoms): 14 to 76 s each on 16 vCPUs (AMD EPYC).", "r²SCAN elastic band, in the DFT code, 2 runs (63 to 215 atoms): 50 to 237 s each on 32 vCPUs (AMD EPYC).", "r²SCAN single point, in the DFT code, 4 runs (63 to 215 atoms): 10 to 97 s each on 16 vCPUs (AMD EPYC).", "HSE06 single point, in the DFT code, 2 runs (63 atoms): 52 to 64 s each on 16 vCPUs (AMD EPYC).", "RPA+ single point on r²SCAN's orbitals, in the DFT code, 2 runs (63 atoms): 897 to 1,059 s each on 32 vCPUs (AMD EPYC).", "RPA+ single point on HSE06's orbitals, in the DFT code, 2 runs (63 atoms): 976 to 1,149 s each on 32 vCPUs (AMD EPYC).", "CCSD(T) within RPA+ single point on HSE06's orbitals, in the DFT code, 2 runs (63 atoms): 3,143 to 3,242 s each on 32 vCPUs (AMD EPYC)."]}